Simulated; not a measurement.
{"material": "Fm-3m HoS(100) on P4₂/mmc PtS(101)", "family": "metals on semiconductors and insulators", "design": {"substrate": "PtS", "film": "HoS", "fit": 1}, "method": "One abrupt interface between two stoichiometric slabs in vacuum, at 0 K, with the film strained to the substrate. Indices are on the axes of each space group's standard setting. Each crystal was relaxed beforehand in r²SCAN+rVV10 in VASP. The learned potential PET-MAD ranked its faces and endings, and with D3 chose the arrangement, and but for magnetic metals and some other magnets set the film's thinning and inner displacements and each slab's far face, which DFT holds as they are. r²SCAN+rVV10 in our DFT code (PAW, 480 eV, dipole correction) relaxed up to 6 Å on each side of the interface, and the same atoms of each slab alone, for up to three pairs of endings. The values are those of the pair with the highest work of separation less the cost of its two cuts, which is the potential's less what the bare slabs gain in DFT. Band edges are those of the unstrained bulk crystals in HSE06, plus any spin–orbit shift from r²SCAN in VASP, lined up by the atoms' potentials in each slab's middle, and followed to the interface along any field there.", "check_against_measurements": {"summary": "The barriers were compared with published measurements on 249 pairs, whatever face was measured and with a pair's two barriers related by its measured gap, and were 0.45 eV off for electrons and 0.53 for holes (root mean square), with the largest misses on wide gaps. Their differences between two substrates under one metal beat predicting none, though for electrons only narrowly without the gaps of over 5 eV, but those between two metals on one substrate didn't: they were 0.44 eV off against 0.38, though 70% of those measured at 0.2 eV or more had the right sign. The works were compared with those of 62 pairs, mostly from liquid drops on ceramics or glass and then raised by 28% (the median by which the solid metals' calculated surface energies exceed their liquids' measured surface tensions), and were 0.76 J/m² too high on average, most of all on nitrides, SiC and diamond, and their differences were worse than predicting none (1.04 against 0.54 J/m²). The dipole is unchecked. Where two metals' barriers were calculated to differ by 0.65 eV or more, the measured difference was typically a third of that, so a ranking of metals is the calculation's, and may not hold in real contacts. The 25 electron barriers that were calculated at 0.6 eV or less, with 1.5 eV or more for holes, were 0.5 eV too low on average. About a fifth of the library was added after this comparison: most of its magnets, ordered alloys and semimetals, every crystal of over 24 atoms, and those with Pr, Nd or a noble gas. Eleven electron barriers with those metals, seven of them Cr's, were then 0.77 eV off, or 0.43 without Cr on BN, which was 2.2 eV too low. Three more were stopped unfinished.", "properties": {"electron barrier": {"bar": "missed, with an error in a change of substrate of 0.63 eV, against a bar of 0.40 and 1.31 for predicting no change", "least_change_taken_as_resolved": "0.65 eV"}, "hole barrier": {"bar": "missed, with an error in a change of substrate of 0.80 eV, against a bar of 0.40 and 1.71 for predicting no change", "least_change_taken_as_resolved": "0.8 eV"}}, "failed": {"a barrier's change between two metals on one substrate": "an error of 0.44 eV, against a bar of 0.40 and 0.38 for predicting no change", "work of separation": "an error in a change of 1.04 J/m², against a bar of 0.45 and 0.54 for predicting no change"}}, "warnings": ["The 4f electrons of Ho are held in the core, as for a trivalent atom, by pslibrary's PAW files with an added f projector that was set by agreement with VASP.", "Nothing tests how far the two crystals would react in time, or whether this interface could be grown. Other faces, endings or oxygen contents can give very different values."], "caution": "Some of these results are doubtful; see the notes after them.", "substrate": {"formula": "PtS", "space_group": "P4_2/mmc", "lattice_lengths_A": [3.476, 3.476, 6.121], "face": "(101)", "cells_in_the_ending": 1, "outer_planes_before_relaxing": "S, Pt₂ at 0.8 Å, S at 1.5 Å", "on_the_relaxed_bare_face": "each element's outermost atom lies at a depth of 0.0 Å for S and 0.8 Å for Pt", "hse06_gap_eV": 1.57, "r2scan_rvv10_gap_without_spin_orbit_coupling_eV": 0.8, "spin_orbit_coupling_included": true, "bare_ionisation_energy_eV": 6.04, "bare_electron_affinity_eV": 4.47}, "film": {"formula": "HoS", "space_group": "Fm-3m", "lattice_lengths_A": [5.457, 5.457, 5.457], "face": "(100)", "cells_in_the_ending": 1, "outer_planes_before_relaxing": "HoS, HoS at 2.7 Å", "on_the_relaxed_bare_face": "each element's outermost atom lies at a depth of 0.0 Å for S and 0.3 Å for Ho", "note": "The lattice lengths are the unstrained crystal's, and the bare levels the strained film's.", "bare_work_function_eV": 2.4}, "fit": "8 cells of HoS(100) on 5 of PtS(101), with [011] along [1-1-1], in 122.4 Å² and 240 atoms; the film is strained by +2.0% and +0.7% in the plane and −0.1% along its normal", "values": {"electron_barrier_eV": 0.62, "hole_barrier_eV": 0.95, "work_of_separation_J_per_m2": 2.17, "shortest_distance_across_A": 2.63, "interface_dipole_eV": -2.69}, "standard_errors": {}, "definitions": {"electron_barrier_eV": "The substrate's conduction edge less the Fermi level.", "hole_barrier_eV": "The Fermi level less the substrate's valence edge.", "work_of_separation_J_per_m2": "The energy to part the interface into two relaxed slabs, with the film still strained.", "shortest_distance_across_A": "The shortest distance between an atom of the substrate and one of the film.", "interface_dipole_eV": "How far joining raises the film's levels against the substrate's, from where a common vacuum level puts them."}, "search": ["the learned potential PET-MAD, with D3's dispersion, relaxed 32 placings, and has a work of separation of 2.32 J/m² for this one", "PtS ends, before relaxing and in one cell of its face, in S, Pt₂ at 0.8 Å, S at 1.5 Å", "HoS ends, before relaxing and in one cell of its face, in HoS, HoS at 2.7 Å", "the potential has no spin, and was given Y in place of Ho"], "other_endings": [], "bonding": "shortest distance across 2.63 Å (Ho–S, the film's atom first); contacts within 1.17 times their covalent radii and 0.7 Å of both atoms' shortest: Ho–S 8.2 per nm² at 2.63–3.16 Å, Ho–Pt 10.6 per nm² at 2.68–3.21 Å", "structure": {"cell_A": [[3.476, 7.04, 0.0], [-13.906, 7.04, 0.0], [0.0, 0.0, 50.4]], "symbols": "S Pt Pt S S Pt Pt S S Pt Pt S S Pt Pt S S Pt Pt S S Pt Pt S S Pt Pt S S Pt Pt S S Pt Pt S S Pt Pt S S Pt Pt S S Pt Pt S S Pt Pt S S Pt Pt S S Pt Pt S S Pt Pt S S Pt Pt S S Pt Pt S S Pt Pt S S Pt Pt S S Pt Pt S S Pt Pt S S Pt Pt S S Pt Pt S S Pt Pt S S Pt Pt S S Pt Pt S S Pt Pt S S Pt Pt S S Pt Pt S S Pt Pt S S Pt Pt S S Pt Pt S S Pt Pt S S Pt Pt S S Pt Pt S S Pt Pt S S Pt Pt S S Pt Pt S S Pt Pt S Ho S Ho S Ho S Ho S Ho S Ho S Ho S Ho S Ho S Ho S Ho S Ho S Ho S Ho S Ho S Ho S Ho S Ho S Ho S Ho S Ho S Ho S Ho S Ho S Ho S Ho S Ho S Ho S Ho S Ho S Ho S Ho S Ho S Ho S Ho S Ho S Ho S Ho S Ho S Ho S", "substrate_atoms": 160, "positions_from_the_learned_potential_A": [[-10.43, 10.49, 7.0], [-8.69, 9.18, 7.8], [-10.43, 12.59, 7.81], [-10.43, 7.8, 8.46], [-10.43, 12.16, 10.01], [-8.69, 10.82, 10.73], [-10.43, 7.31, 10.73], [-10.43, 9.49, 11.49], [-10.43, 13.87, 13.0], [-8.69, 12.53, 13.75], [-10.43, 9.01, 13.75], [-10.43, 11.2, 14.51], [-10.43, 8.54, 16.02], [-8.69, 7.21, 16.77], [-10.43, 10.73, 16.77], [-10.43, 12.92, 17.53], [-10.43, 10.26, 19.04], [-8.69, 8.93, 19.8], [-10.43, 12.45, 19.8], [-10.43, 7.6, 20.55], [-10.43, 11.98, 22.07], [-8.69, 10.65, 22.82], [-10.43, 7.13, 22.82], [-10.43, 9.31, 23.58], [-10.42, 13.67, 25.06], [-8.69, 12.33, 25.79], [-10.44, 8.81, 25.85], [-10.44, 11.0, 26.55], [-10.48, 8.25, 28.14], [-8.75, 6.84, 28.8], [-10.59, 10.39, 29.04], [-10.55, 12.61, 29.56], [-6.95, 10.49, 7.0], [-5.22, 9.18, 7.8], [-10.43, 5.55, 7.81], [-6.95, 7.8, 8.46], [-6.95, 12.16, 10.01], [-5.21, 10.82, 10.73], [-6.95, 7.31, 10.73], [-6.95, 9.49, 11.49], [-10.43, 6.83, 13.0], [-8.69, 5.5, 13.75], [-6.95, 9.01, 13.75], [-6.95, 11.2, 14.51], [-6.95, 8.54, 16.02], [-5.21, 7.21, 16.77], [-6.95, 10.73, 16.77], [-10.43, 5.88, 17.53], [-6.95, 10.26, 19.04], [-5.21, 8.93, 19.8], [-10.43, 5.41, 19.8], [-6.95, 7.6, 20.55], [-6.95, 11.98, 22.07], [-5.21, 10.65, 22.82], [-6.95, 7.13, 22.82], [-6.95, 9.31, 23.58], [-10.43, 6.63, 25.07], [-8.69, 5.28, 25.79], [-6.98, 8.81, 25.82], [-6.96, 11.0, 26.55], [-7.01, 8.17, 28.06], [-5.19, 6.78, 28.67], [-7.05, 10.25, 28.99], [-10.48, 5.45, 29.6], [-3.48, 10.49, 7.0], [-1.74, 9.18, 7.8], [-6.95, 5.55, 7.81], [-3.48, 7.8, 8.46], [-6.95, 5.12, 10.01], [-5.21, 3.78, 10.73], [-3.48, 7.31, 10.73], [-3.47, 9.49, 11.49], [-6.95, 6.83, 13.0], [-5.21, 5.5, 13.75], [-3.48, 9.01, 13.75], [-6.95, 4.16, 14.51], [-3.48, 8.54, 16.02], [-1.74, 7.21, 16.77], [-6.95, 3.69, 16.77], [-6.95, 5.88, 17.53], [-3.48, 10.26, 19.04], [-1.74, 8.93, 19.8], [-6.95, 5.41, 19.8], [-3.48, 7.6, 20.55], [-6.95, 4.94, 22.07], [-5.21, 3.61, 22.82], [-3.48, 7.13, 22.82], [-3.48, 9.31, 23.58], [-6.96, 6.63, 25.07], [-5.21, 5.32, 25.81], [-3.46, 8.84, 25.83], [-6.94, 3.98, 26.57], [-3.43, 8.25, 28.08], [-1.69, 6.84, 28.68], [-3.43, 10.38, 29.04], [-6.96, 5.54, 29.57], [-0.0, 3.45, 7.0], [-12.17, 9.18, 7.8], [0.0, 5.55, 7.81], [0.0, 0.76, 8.46], [0.0, 5.12, 10.01], [1.74, 3.78, 10.73], [0.0, 0.27, 10.73], [0.0, 2.45, 11.49], [-0.0, 6.83, 13.0], [1.74, 5.5, 13.75], [0.0, 1.98, 13.75], [-0.0, 4.16, 14.51], [-0.0, 1.5, 16.02], [-12.17, 7.21, 16.77], [0.0, 3.69, 16.77], [-0.0, 5.88, 17.53], [0.0, 3.22, 19.04], [-12.17, 8.93, 19.8], [0.0, 5.41, 19.8], [-0.0, 0.56, 20.55], [-0.0, 4.94, 22.07], [1.74, 3.61, 22.82], [-0.0, 0.09, 22.82], [0.0, 2.28, 23.58], [0.01, 6.66, 25.08], [1.74, 5.31, 25.79], [0.02, 1.79, 25.81], [-0.0, 3.98, 26.54], [0.03, 1.17, 28.03], [-12.2, 6.81, 28.79], [0.11, 3.23, 28.99], [0.0, 5.45, 29.56], [-3.48, 3.45, 7.0], [-1.74, 2.14, 7.8], [-3.47, 5.55, 7.81], [0.0, 7.8, 8.46], [-3.47, 5.12, 10.01], [-1.74, 3.78, 10.73], [0.0, 7.31, 10.73], [-3.47, 2.45, 11.49], [-3.48, 6.83, 13.0], [-1.74, 5.5, 13.75], [-3.48, 1.98, 13.75], [-3.48, 4.16, 14.51], [0.0, 8.54, 16.02], [1.74, 7.21, 16.77], [-3.48, 3.69, 16.77], [-3.48, 5.88, 17.53], [-3.48, 3.22, 19.04], [-1.74, 1.89, 19.8], [-3.48, 5.41, 19.8], [0.0, 7.6, 20.55], [-3.48, 4.94, 22.07], [-1.74, 3.61, 22.82], [-0.0, 7.13, 22.82], [-3.48, 2.28, 23.58], [-3.47, 6.65, 25.07], [-1.73, 5.32, 25.79], [-3.48, 1.81, 25.83], [-3.47, 4.0, 26.55], [0.0, 8.3, 28.09], [1.71, 6.86, 28.63], [-3.37, 3.33, 29.03], [-3.38, 5.54, 29.55], [1.67, 4.36, 43.1], [-9.63, 12.28, 43.4], [-9.63, 12.28, 40.54], [1.67, 4.36, 40.47], [1.67, 4.36, 37.76], [-9.63, 12.28, 37.76], [-9.64, 12.25, 35.04], [1.65, 4.36, 34.89], [1.72, 4.32, 31.41], [-9.53, 11.95, 32.4], [-8.76, 9.64, 43.1], [-6.15, 10.52, 43.4], [-6.15, 10.52, 40.54], [-8.76, 9.64, 40.47], [-8.76, 9.64, 37.76], [-6.15, 10.52, 37.76], [-6.16, 10.5, 35.05], [-8.77, 9.63, 35.0], [-8.87, 9.6, 31.04], [-6.05, 10.62, 32.37], [-5.28, 7.88, 43.1], [-2.67, 8.76, 43.4], [-2.67, 8.76, 40.54], [-5.28, 7.88, 40.47], [-5.28, 7.88, 37.76], [-2.67, 8.76, 37.76], [-2.69, 8.75, 34.99], [-5.28, 7.88, 34.97], [-5.14, 8.88, 30.49], [-2.72, 8.75, 32.2], [-1.81, 6.12, 43.1], [0.8, 7.0, 43.4], [0.8, 7.0, 40.54], [-1.81, 6.12, 40.47], [-1.8, 6.12, 37.76], [0.8, 7.0, 37.76], [0.83, 7.02, 34.99], [-1.78, 6.13, 34.87], [-1.81, 6.1, 31.68], [0.89, 7.14, 32.23], [-0.07, 0.84, 43.1], [-11.37, 8.76, 43.4], [-11.37, 8.76, 40.54], [-0.07, 0.84, 40.47], [-0.07, 0.84, 37.76], [-11.36, 8.76, 37.76], [-11.39, 8.78, 34.99], [-0.06, 0.83, 34.96], [-0.16, 1.12, 30.91], [-11.54, 8.72, 32.18], [-10.5, 6.12, 43.1], [-7.89, 7.0, 43.4], [-7.89, 7.0, 40.54], [-10.5, 6.12, 40.47], [-10.5, 6.12, 37.76], [-7.89, 7.0, 37.76], [-7.89, 7.04, 35.02], [-10.51, 6.13, 34.96], [-10.59, 6.14, 32.14], [-8.01, 7.17, 32.31], [-7.02, 4.36, 43.1], [-4.41, 5.24, 43.4], [-4.41, 5.24, 40.54], [-7.02, 4.36, 40.47], [-7.02, 4.36, 37.76], [-4.41, 5.24, 37.76], [-4.39, 5.25, 35.07], [-7.02, 4.38, 34.92], [-6.95, 4.57, 32.0], [-4.37, 5.14, 32.43], [-3.54, 2.6, 43.1], [-0.94, 3.48, 43.4], [-0.94, 3.48, 40.54], [-3.54, 2.6, 40.47], [-3.54, 2.6, 37.76], [-0.94, 3.48, 37.76], [-0.94, 3.46, 35.02], [-3.55, 2.58, 34.94], [-3.62, 2.65, 31.63], [-0.97, 3.48, 32.29]], "relaxed_positions_A": [[-10.43, 10.49, 7.0], [-8.69, 9.18, 7.8], [-10.43, 12.59, 7.81], [-10.43, 7.8, 8.46], [-10.43, 12.16, 10.01], [-8.69, 10.82, 10.73], [-10.43, 7.31, 10.73], [-10.43, 9.49, 11.49], [-10.43, 13.87, 13.0], [-8.69, 12.53, 13.75], [-10.43, 9.01, 13.75], [-10.43, 11.2, 14.51], [-10.43, 8.54, 16.02], [-8.69, 7.21, 16.77], [-10.43, 10.73, 16.77], [-10.43, 12.92, 17.53], [-10.43, 10.26, 19.04], [-8.69, 8.93, 19.8], [-10.43, 12.45, 19.8], [-10.43, 7.6, 20.55], [-10.43, 11.98, 22.07], [-8.69, 10.65, 22.82], [-10.43, 7.13, 22.82], [-10.43, 9.31, 23.58], [-10.42, 13.66, 25.06], [-8.69, 12.31, 25.76], [-10.44, 8.81, 25.86], [-10.43, 11.01, 26.55], [-10.46, 8.26, 28.15], [-8.74, 6.84, 28.8], [-10.55, 10.41, 29.07], [-10.51, 12.61, 29.58], [-6.95, 10.49, 7.0], [-5.22, 9.18, 7.8], [-10.43, 5.55, 7.81], [-6.95, 7.8, 8.46], [-6.95, 12.16, 10.01], [-5.21, 10.82, 10.73], [-6.95, 7.31, 10.73], [-6.95, 9.49, 11.49], [-10.43, 6.83, 13.0], [-8.69, 5.5, 13.75], [-6.95, 9.01, 13.75], [-6.95, 11.2, 14.51], [-6.95, 8.54, 16.02], [-5.21, 7.21, 16.77], [-6.95, 10.73, 16.77], [-10.43, 5.88, 17.53], [-6.95, 10.26, 19.04], [-5.21, 8.93, 19.8], [-10.43, 5.41, 19.8], [-6.95, 7.6, 20.55], [-6.95, 11.98, 22.07], [-5.21, 10.65, 22.82], [-6.95, 7.13, 22.82], [-6.95, 9.31, 23.58], [-10.43, 6.63, 25.07], [-8.69, 5.27, 25.76], [-6.98, 8.81, 25.84], [-6.95, 11.01, 26.56], [-7.01, 8.2, 28.07], [-5.19, 6.8, 28.73], [-7.06, 10.26, 29.04], [-10.47, 5.48, 29.67], [-3.48, 10.49, 7.0], [-1.74, 9.18, 7.8], [-6.95, 5.55, 7.81], [-3.48, 7.8, 8.46], [-6.95, 5.12, 10.01], [-5.21, 3.78, 10.73], [-3.48, 7.31, 10.73], [-3.47, 9.49, 11.49], [-6.95, 6.83, 13.0], [-5.21, 5.5, 13.75], [-3.48, 9.01, 13.75], [-6.95, 4.16, 14.51], [-3.48, 8.54, 16.02], [-1.74, 7.21, 16.77], [-6.95, 3.69, 16.77], [-6.95, 5.88, 17.53], [-3.48, 10.26, 19.04], [-1.74, 8.93, 19.8], [-6.95, 5.41, 19.8], [-3.48, 7.6, 20.55], [-6.95, 4.94, 22.07], [-5.21, 3.61, 22.82], [-3.48, 7.13, 22.82], [-3.48, 9.31, 23.58], [-6.96, 6.63, 25.06], [-5.21, 5.3, 25.77], [-3.46, 8.83, 25.84], [-6.93, 3.98, 26.56], [-3.42, 8.27, 28.1], [-1.68, 6.83, 28.7], [-3.47, 10.42, 29.06], [-6.97, 5.55, 29.63], [-0.0, 3.45, 7.0], [-12.17, 9.18, 7.8], [0.0, 5.55, 7.81], [0.0, 0.76, 8.46], [0.0, 5.12, 10.01], [1.74, 3.78, 10.73], [0.0, 0.27, 10.73], [0.0, 2.45, 11.49], [0.0, 6.83, 13.0], [1.74, 5.5, 13.75], [0.0, 1.98, 13.75], [0.0, 4.16, 14.51], [0.0, 1.5, 16.02], [-12.17, 7.21, 16.77], [0.0, 3.69, 16.77], [0.0, 5.88, 17.53], [0.0, 3.22, 19.04], [-12.17, 8.93, 19.8], [0.0, 5.41, 19.8], [0.0, 0.56, 20.55], [0.0, 4.94, 22.07], [1.74, 3.61, 22.82], [0.0, 0.09, 22.82], [0.0, 2.28, 23.58], [0.01, 6.66, 25.08], [1.74, 5.29, 25.76], [0.02, 1.78, 25.81], [-0.01, 3.98, 26.53], [0.05, 1.19, 28.03], [-12.18, 6.83, 28.8], [0.17, 3.27, 28.99], [0.04, 5.47, 29.57], [-3.48, 3.45, 7.0], [-1.74, 2.14, 7.8], [-3.47, 5.55, 7.81], [0.0, 7.8, 8.46], [-3.47, 5.12, 10.01], [-1.74, 3.78, 10.73], [0.0, 7.31, 10.73], [-3.47, 2.45, 11.49], [-3.48, 6.83, 13.0], [-1.74, 5.5, 13.75], [-3.48, 1.98, 13.75], [-3.48, 4.16, 14.51], [0.0, 8.54, 16.02], [1.74, 7.21, 16.77], [-3.48, 3.69, 16.77], [-3.48, 5.88, 17.53], [-3.48, 3.22, 19.04], [-1.74, 1.89, 19.8], [-3.48, 5.41, 19.8], [0.0, 7.6, 20.55], [-3.48, 4.94, 22.07], [-1.74, 3.61, 22.82], [0.0, 7.13, 22.82], [-3.48, 2.28, 23.58], [-3.47, 6.65, 25.07], [-1.74, 5.3, 25.75], [-3.48, 1.82, 25.86], [-3.47, 4.01, 26.57], [0.02, 8.32, 28.12], [1.74, 6.87, 28.67], [-3.38, 3.32, 29.16], [-3.38, 5.55, 29.6], [1.66, 4.35, 43.06], [-9.64, 12.27, 43.36], [-9.64, 12.27, 40.5], [1.66, 4.35, 40.43], [1.66, 4.35, 37.72], [-9.64, 12.27, 37.72], [-9.65, 12.25, 35.02], [1.65, 4.35, 34.9], [1.75, 4.28, 31.39], [-9.52, 11.88, 32.41], [-8.77, 9.63, 43.06], [-6.16, 10.51, 43.36], [-6.16, 10.51, 40.5], [-8.77, 9.63, 40.43], [-8.77, 9.63, 37.72], [-6.16, 10.51, 37.72], [-6.16, 10.5, 35.04], [-8.78, 9.62, 35.02], [-8.85, 9.57, 31.07], [-6.06, 10.61, 32.4], [-5.29, 7.87, 43.06], [-2.68, 8.75, 43.36], [-2.68, 8.75, 40.5], [-5.29, 7.87, 40.43], [-5.29, 7.87, 37.72], [-2.68, 8.75, 37.72], [-2.7, 8.74, 34.97], [-5.29, 7.87, 34.99], [-5.14, 8.9, 30.51], [-2.7, 8.73, 32.23], [-1.82, 6.11, 43.06], [0.79, 6.99, 43.36], [0.79, 6.99, 40.5], [-1.82, 6.11, 40.43], [-1.81, 6.11, 37.72], [0.79, 6.99, 37.72], [0.82, 7.0, 34.97], [-1.79, 6.11, 34.87], [-1.82, 6.12, 31.72], [0.9, 7.14, 32.25], [-0.08, 0.83, 43.06], [-11.38, 8.75, 43.36], [-11.38, 8.75, 40.5], [-0.08, 0.83, 40.43], [-0.08, 0.83, 37.72], [-11.37, 8.75, 37.72], [-11.4, 8.75, 34.97], [-0.07, 0.82, 34.98], [-0.15, 1.18, 30.87], [-11.57, 8.68, 32.2], [-10.51, 6.11, 43.06], [-7.9, 6.99, 43.36], [-7.9, 6.99, 40.5], [-10.51, 6.11, 40.43], [-10.51, 6.11, 37.72], [-7.9, 6.99, 37.72], [-7.9, 7.02, 35.0], [-10.52, 6.12, 34.99], [-10.59, 6.11, 32.26], [-8.03, 7.14, 32.34], [-7.03, 4.35, 43.06], [-4.42, 5.23, 43.36], [-4.42, 5.23, 40.5], [-7.03, 4.35, 40.43], [-7.03, 4.35, 37.72], [-4.42, 5.23, 37.72], [-4.41, 5.25, 35.05], [-7.02, 4.37, 34.93], [-6.97, 4.55, 32.06], [-4.38, 5.15, 32.44], [-3.55, 2.59, 43.06], [-0.95, 3.47, 43.36], [-0.95, 3.47, 40.5], [-3.55, 2.59, 40.43], [-3.55, 2.59, 37.72], [-0.94, 3.47, 37.72], [-0.94, 3.45, 35.01], [-3.56, 2.58, 34.94], [-3.6, 2.65, 31.76], [-0.96, 3.51, 32.31]], "largest_force_eV_per_A": 0.047}, "notes_on_the_results": {"known_limit": "Against measurements of liquid metals on crystals with a gap, this method's works of separation did worse than predicting no change. They are those of ideal, clean faces, and can be many times the measured ones, above all on diamond, SiC and nitrides. Where our DFT code holds a lanthanide's 4f shell in the core, it uses pslibrary's PAW files with an added f projector. That projector was set by agreement with VASP, so a repeat in VASP isn't wholly independent. ", "warnings": ["The joined cell has rearranged, moving an atom of Ho in HoS by 2.0 Å, and another search could end elsewhere.", "The crystals have begun to react or mix, and the values include that. These atoms have lost at least half of their shortest bonds to their own crystal, and are bonded to the other: 1 Ho of HoS (from S to Pt)."]}, "run_times": ["structure search with the learned potential PET-MAD and D3 (240 atoms): 1,040 s on 16 vCPUs (AMD EPYC).", "r²SCAN+rVV10 potentials and edges of a bulk crystal in our DFT code (4 atoms): 8 s on 16 vCPUs (Intel Xeon).", "HSE06 band edges of a bulk crystal in our DFT code (4 atoms): 8 s on 16 vCPUs (Intel Xeon).", "r²SCAN+rVV10 relaxation of a slab in our DFT code, 3 runs (80 to 240 atoms): 138 to 1,197 s each on 16 vCPUs (AMD EPYC, Intel Xeon).", "r²SCAN+rVV10 single point of a slab in our DFT code (240 atoms): 483 s on 60 vCPUs (Intel Xeon).", "r²SCAN+rVV10 single point of a slab in our DFT code, 2 runs (80 to 160 atoms): 61 to 183 s each on 16 vCPUs (AMD EPYC)."]}